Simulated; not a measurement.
{"series": "The size of Au on a site of Ga in crystals with a gap, at the charge -1", "what_changes": "the host", "about": "These values are gathered from the members' own records, and the series may have further members that aren't given here. A pair of members is compared in the methods that have both. The methods disagree on it if two put it in opposite orders, each by more than any stated margin, and it's otherwise too close to tell if one is within that margin. Signs are counted likewise. A percentage is null where the mean size is within the margin. Agreement between methods doesn't show that they're right.", "quantities": [{"quantity": "the relaxation volume with the Fermi level tied to the valence band's edge, in Å³", "methods_and_checks": ["Plane-wave PAW DFT, from supercells' stresses, with each method on its own lattice. Against measurements, and as a share of their mean size, HSE06 missed the volumes of 12 dopants in Si, Ge, GaAs and diamond by 20% on average, the pressure shifts of 16 levels in Si, Ge, GaAs and InP by 19%, and the traceless dipoles of 6 defects in Si and diamond by 26%, with every clear sign right. Most of those levels' shifts are largely the band's own. No other host was checked, and so no oxide or nitride."], "members": [{"member": "In0.5Ga0.5As ordered in (001) planes", "HSE06": 3.7, "DD-r²SCAN": 3.8, "r²SCAN": 3.8}, {"member": "crystalline InGaZnO4 with Ga and Zn ordered", "HSE06": 10.3, "DD-r²SCAN": 10.2, "r²SCAN": 10.0}, {"member": "wurtzite GaN", "HSE06": 8.6, "DD-r²SCAN": 8.6, "r²SCAN": 8.6}, {"member": "zinc-blende GaAs", "HSE06": 4.1, "DD-r²SCAN": 4.2, "r²SCAN": 4.3}, {"member": "zinc-blende GaP", "HSE06": 2.4, "DD-r²SCAN": 2.5, "r²SCAN": 2.4}], "agreement": {"margin": 0.7, "all methods": {"on_each_member's_sign": {"agree": 5, "disagree": 0}, "on_each_pair's_order": {"agree": 9, "disagree": 0, "too_close_to_tell": 1}}, "DD-r²SCAN against HSE06": {"on_each_member's_sign": {"agree": 5, "disagree": 0}, "on_each_pair's_order": {"agree": 9, "disagree": 0, "too_close_to_tell": 1}, "mean_difference": 0.04, "mean_absolute_difference_as_percent_of_the_mean_size": 1.4, "mean_absolute_difference_in_changes_between_members_as_percent_of_their_mean_size": 2.4}, "r²SCAN against HSE06": {"on_each_member's_sign": {"agree": 5, "disagree": 0}, "on_each_pair's_order": {"agree": 9, "disagree": 0, "too_close_to_tell": 1}, "mean_difference": 0.0, "mean_absolute_difference_as_percent_of_the_mean_size": 2.1, "mean_absolute_difference_in_changes_between_members_as_percent_of_their_mean_size": 5.3}}}]}